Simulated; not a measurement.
{"formula": "Fr3ScS3", "space_group": "C2/m", "property": "Bader charges", "method": {"name": "r²SCAN+rVV10, with Bader's analysis of the density", "program": "our DFT code", "known_error": "In our tests on over 100 crystals, our DFT code's and VASP's mean charges of an element differed by 0.01 e in the median, and by about 0.3 e at most, in perchlorates, where our DFT code's match a calculation with all the electrons."}, "notes": ["A Bader charge is not an oxidation state: in a salt it's usually smaller, and in an alloy it also counts how the atoms share the space.", "Our own script averages the atoms' charges, and gives any maximum of the density on a bond between two like atoms of a non-metal or metalloid to those atoms.", "The values leave out spin–orbit coupling.", "The remaining notes are on the crystal's structure and ground state.", "Nearly all the compounds of Fr from which the hull is built are copies of like elements' compounds, so a missing competing phase is likelier than usual.", "The gap in r²SCAN+rVV10 is typically 20 to 30% too narrow, by our tests."], "values": {"mean_charges_e": {"Fr": 0.79, "Sc": 1.79, "S": -1.39}, "mean_basin_volumes_Å3": {"Fr": 44.8, "Sc": 11.7, "S": 40.6}}, "structure": {"cell": {"a": 9.375, "b": 13.875, "c": 8.553, "beta": 104.26}, "sites": [["Fr", "4g", 0, 0.1765, 0], ["Fr", "4h", 0, 0.267, 0.5], ["Fr", "4i", 0.3786, 0, 0.1468], ["Sc", "4i", 0.1626, 0, 0.6464], ["S", "4i", 0.1012, 0, 0.3461], ["S", "8j", 0.2115, 0.3595, 0.2252]], "relaxed_in": "r²SCAN+rVV10", "starting_structure": "a guess, made by putting other elements into another crystal's structure, with its cell estimated from like compounds, by learned potentials and a fit to DFT's volumes"}, "ground_state": {"method": "r²SCAN+rVV10", "program": "our DFT code", "energy_above_hull_meV_per_atom": 0, "magnetic_order": "none"}, "run_times": {"this_property": ["Our DFT code, r²SCAN+rVV10 single point with Bader charges (14 atoms, 84 k-points): 24 s on 16 vCPUs (Intel Xeon)."]}}